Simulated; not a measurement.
{"formula": "SrY2IrO6", "space_group": "P2_1/c", "property": "magnetic ordering temperature, exchange couplings and magnons", "method": {"name": "r²SCAN fit to collinear orders' energies, with a classical Monte Carlo", "program": "The DFT code and UppASD 6.0.2", "known_error": "On insulators in our tests, it came within a quarter of the measured ordering temperature for 8 of 17, and was mostly too high."}, "notes": ["The couplings are from the energies of collinear orders, with the relaxed crystal held. 17 runs were made, in cells of up to 40 atoms. The k-meshes have 36 to 72 points.", "The magnons are from linear spin-wave theory without anisotropy.", "The Curie–Weiss temperature is much rougher than an ordering temperature, and can have the wrong sign where couplings compete.", "A coupling's neighbours are the number of such pairs that an atom of its first site has, on average.", "With the same couplings, quantum spins S would have mean-field and Curie–Weiss temperatures (S + 1)/S times as large as these classical ones.", "The values leave out spin–orbit coupling.", "The remaining notes are on the crystal's structure and ground state.", "The magnetic orders were compared without spin–orbit coupling, which is strong on Ir, and can change which is lowest.", "r²SCAN can choose the wrong magnetic order, or give one to a crystal that really has none."], "caution": "The crystal's structure or ground state is in some doubt; see the notes after the results.", "structure": {"cell": {"a": 5.515, "b": 5.986, "c": 10, "beta": 123.61}, "sites": [["Y", "4e", 0.213, 0.0373, 0.7203], ["Sr", "2a", 0, 0, 0], ["Ir", "2d", 0.5, 0, 0.5], ["O", "4e", 0.162, 0.1533, 0.4772], ["O", "4e", 0.2251, 0.7359, 0.3835], ["O", "4e", 0.4295, 0.1246, 0.2865]], "relaxed_in": "r²SCAN", "starting_structure": "a guess, made by putting other elements into a known structure and scaling its cell"}, "values": {"neel_temperature_K": null, "mean_field_temperature_K": 24, "curie_weiss_temperature_K": -19, "model_keeps_the_order": true, "magnon_bandwidth_meV": 15, "fastest_magnon_speed_km_per_s": 10.0, "slowest_magnon_speed_km_per_s": 1.1, "mean_spins_with_what_they_induce_μB": {"Ir": 1.0}, "chief_couplings": [{"pair": "Ir–Ir", "distance_Å": 5.51, "neighbours": 2, "spins": "opposed", "J_meV": -2.52}, {"pair": "Ir–Ir", "distance_Å": 5.82, "neighbours": 4, "spins": "parallel", "J_meV": 0.22}, {"pair": "Ir–Ir", "distance_Å": 5.82, "neighbours": 4, "spins": "opposed", "J_meV": 0.17}, {"pair": "Ir–Ir", "distance_Å": 5.99, "neighbours": 2, "spins": "parallel", "J_meV": -0.08}, {"pair": "Ir–Ir", "distance_Å": 8.14, "neighbours": 2, "spins": "opposed", "J_meV": -0.61}]}, "ground_state": {"method": "r²SCAN", "program": "dft", "energy_above_hull_meV_per_atom": 155, "magnetic_order": "antiferromagnetic"}, "notes_on_the_results": {"notes": ["They are fitted to E = −Σ J e·e over pairs of unit vectors, so a positive J favours parallel spins. There are 6 couplings, out to 8.3 Å, which take in those of longer bonds. Of the couplings, 1 is too small to tell from none, and taken as none. The fit has no separate term for one bond within that reach, at 8.14 Å, so its coupling is either missing or taken in by others. The fit misses the energies by 0.01 meV per spin, where those energies span 7.1 meV per spin.", "All of one atom's couplings add up to: Ir +6.30 meV. In such a sum each counts as positive where it favours this order. In the model, parallel spins lie 5.6 meV per spin above this order, with the structure held.", "In the model this order is stable against every small turn, so no spiral, canting or other order lies lower.", "In a classical Monte Carlo (UppASD) it orders at 12 K, against 24 K in mean field. In one direction the order has next to no stiffness, so the Monte Carlo's figure depends much on the shape of the sample that was simulated, and isn't given as a value.", "The remaining notes are on the crystal's structure and ground state.", "The crystal's relaxation moved far from the starting structure.", "The ground state's band edges weren't searched for again with spin–orbit coupling, so its gap with that may be too wide.", "Without a U, the gap in r²SCAN of a compound with moments on an open d shell can be several times too narrow.", "Spin–orbit coupling takes the ground state's largest spin moment from 0.48 to 0.33 μB."]}, "run_times": {"this_property": ["r²SCAN single point, 17 runs (spin-polarised): from 12 s (20 atoms, 72 k-points) to 41 s (40 atoms, 36 k-points) on 16 vCPUs (AMD EPYC), summing to 7.2 min.", "UppASD, classical Heisenberg Monte Carlo temperature scan with the model's ground state and spin waves (4 spins and 28 couplings per cell, supercells of some thousands of spins): 37 s on 16 vCPUs (AMD EPYC).", "Together these used 2.1 vCPU-hours."]}}